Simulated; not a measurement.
{"series": "Adsorption of WCl5 on the hydroxylated (100) faces of Si and Ge", "what_changes": "the share of Ge", "about": "These values are gathered from the members' own records, and the series may have further members that aren't given here. A pair of members is compared in the methods that have both. The methods disagree on it if two put it in opposite orders, each by more than any stated margin, and it's otherwise too close to tell if one is within that margin. Signs are counted likewise. A percentage is null where the mean size is within the margin. Agreement between methods doesn't show that they're right.", "quantities": [{"quantity": "adsorption energy, in eV", "methods_and_checks": ["Plane-wave PAW DFT, with one adsorbate in a periodic slab's cell. A learned potential proposed the poses, r²SCAN+rVV10 relaxed the best, and the other functionals took its lowest structure, which they relaxed again on metals and left as it was elsewhere, so another form may be lower in them. Each value is for the lowest structure found in which the adsorbate stays whole, counted from the clean slab and the free adsorbate, and is negative for binding. A member that reacted in every start, or in effect in its lowest structure, is missing. Reactions weren't searched for and no barrier was calculated, so a member with no remark on a lower product may be only metastable too. Members can also differ in their cell, as each one's coverage shows, and unlike surfaces in their slab's thickness and in how fully they're ended."], "members": [{"member": "Si(100)-(2×1), with one OH and one H on each dimer, and every OH on the same side of the row", "note": "0.8 per nm²; W bonded to the surface's O at 1.83 Å, hydrogen-bonded, with 1 O–H bond of the slab opened; counted from a metastable form of the clean slab; its class is unchecked against measurements", "r²SCAN+rVV10": -1.81, "rev-vdW-DF2": -1.69, "RPBE-D3": -1.54, "HSE06-D3": -1.99, "ωB97M-V": -1.83}, {"member": "Si₀.₅Ge₀.₅(100), with OH on each dimer's Si and H on its Ge, on alternate sides of the row", "note": "0.8 per nm²; W bonded to the surface's O at 2.14 Å, hydrogen-bonded; its class is unchecked against measurements; its own record has a doubt", "r²SCAN+rVV10": -1.35, "rev-vdW-DF2": -1.23, "RPBE-D3": -1.21, "HSE06-D3": -1.51}, {"member": "Ge(100)-(2×1), with one OH and one H on each dimer, and every OH on the same side of the row", "note": "0.8 per nm²; W bonded to the surface's O at 1.82 Å, hydrogen-bonded, with 1 O–H bond of the slab opened; its class is unchecked against measurements", "r²SCAN+rVV10": -2.23, "rev-vdW-DF2": -2.08, "RPBE-D3": -1.93, "HSE06-D3": -2.44, "ωB97M-V": -2.47}], "agreement": {"margin": 0.05, "all methods": {"on_each_member's_sign": {"agree": 3, "disagree": 0}, "on_each_pair's_order": {"agree": 3, "disagree": 0}}, "rev-vdW-DF2 against r²SCAN+rVV10": {"on_each_member's_sign": {"agree": 3, "disagree": 0}, "on_each_pair's_order": {"agree": 3, "disagree": 0}, "mean_difference": 0.13, "mean_absolute_difference_as_percent_of_the_mean_size": 7.2, "mean_absolute_difference_in_changes_between_members_as_percent_of_their_mean_size": 3.4}, "RPBE-D3 against r²SCAN+rVV10": {"on_each_member's_sign": {"agree": 3, "disagree": 0}, "on_each_pair's_order": {"agree": 3, "disagree": 0}, "mean_difference": 0.237, "mean_absolute_difference_as_percent_of_the_mean_size": 13.2, "mean_absolute_difference_in_changes_between_members_as_percent_of_their_mean_size": 18.2}, "HSE06-D3 against r²SCAN+rVV10": {"on_each_member's_sign": {"agree": 3, "disagree": 0}, "on_each_pair's_order": {"agree": 3, "disagree": 0}, "mean_difference": -0.183, "mean_absolute_difference_as_percent_of_the_mean_size": 10.2, "mean_absolute_difference_in_changes_between_members_as_percent_of_their_mean_size": 5.7}, "ωB97M-V against r²SCAN+rVV10": {"on_each_member's_sign": {"agree": 2, "disagree": 0}, "on_each_pair's_order": {"agree": 1, "disagree": 0}, "mean_difference": -0.13, "mean_absolute_difference_as_percent_of_the_mean_size": 6.4, "mean_absolute_difference_in_changes_between_members_as_percent_of_their_mean_size": 52.4}}}]}